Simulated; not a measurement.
{"property": "segregation of a dopant, solute or vacancy to a planar fault", "host": "SiC", "host_structure": "zinc-blende", "fault": "coherent twin boundary on (1 1 1)", "guest": "P on a site of Si, at a charge of +1", "series": ["Guests on sites of Si at the coherent twin boundary on (1 1 1) in zinc-blende SiC"], "definition": "A segregation energy is that of the cell with the guest at a site, less that with it at the reference, 8.5 Å from the fault's middle. A negative one means that the fault binds the guest. The twin is a rotated one, which keeps the crystal's polarity. The cell has a uniform background of opposite charge, and no free carriers. The record is for this charge alone, which needn't be the stable one. The fault is polar: in r²SCAN an electron's potential energy steps by +0.128 eV across it, as the height rises towards the cation face. So a positive guest lies 0.128 eV higher anywhere below the fault, until free carriers screen the step. Its energies are shifted to count from the crystal on the other side, with the repeated cell's own field taken out. Every method takes r²SCAN's step, so they agree more than they otherwise would.", "method": "r²SCAN, with plane waves and PAW, in a fixed periodic cell of 336 sites, in which the faults lie 18 Å apart and the guest 10.7 Å from its images. The learned potential PET-MAD, which knows no charge, relaxed 24 starts, with the guest or its neighbours pushed off each site. r²SCAN relaxed every atom, from each ideal site, shaken and without symmetry. The plane waves faded out smoothly about a cutoff of 390 eV, with Gaussian smearing of 0.01 eV, and energies are taken to zero width. The k-mesh was 2×2×1, shifted off Γ. The DFT code's search for lower electronic states ran on each final structure, and included magnetic ones. HSE06 and PBEsol repeated the main sites as single points on r²SCAN's structures, at 390 and 390 eV. The structures were scaled by 1.000 for PBEsol, which brings the pure host to that functional's own volume. There is no spin–orbit coupling, and no vibration or temperature. Neighbours are listed out to 2.30 Å, or to 1.22 times the nearest one's distance if that is more.", "known_errors": "No segregation energy has been checked against a measurement. Wider or longer cells moved ten guests' energies by 0.003 eV (3%) on average, and at most by 0.019. A search with about three times the starts, and harder shakes, changed one of 32 cases drawn at random by over 0.01 eV: an interstitial H, by 0.08. None of those guests had a lone pair.", "segregation_energy_on_the_site_nearest_the_fault's_middle_eV": {"r2SCAN": 0.141, "HSE06": 0.143, "PBEsol": 0.142}, "agreement": "The methods agree on the sign. They span 0.002, or 1% of their mean size.", "lowest_site_near_the_fault": {"height_ang": 4.09, "segregation_energy_eV": {"r2SCAN": 0.003, "HSE06": 0.0, "PBEsol": 0.004}}, "sites": [{"height_ang": -0.95, "segregation_energy_eV": {"r2SCAN": 0.141, "HSE06": 0.143, "PBEsol": 0.142}, "r2SCAN": {"without_the_guest": {"stacking": "hexagonal", "neighbours_ang": "3 C at 1.888, 1 C at 1.893", "bader_charge_e": 2.88}, "neighbours_ang": "3 C at 1.824, 1 C at 1.830", "move_off_the_site_ang": 0.0, "bader_charge_e": 2.46, "gap_on_a_mesh_that_misses_the_band_edges_eV": 1.95}}, {"height_ang": 1.57, "segregation_energy_eV": {"r2SCAN": 0.03, "HSE06": 0.029, "PBEsol": 0.03}, "r2SCAN": {"without_the_guest": {"stacking": "cubic", "neighbours_ang": "4 C at 1.885", "bader_charge_e": 2.9}, "neighbours_ang": "4 C at 1.820", "move_off_the_site_ang": 0.0, "bader_charge_e": 2.52, "gap_on_a_mesh_that_misses_the_band_edges_eV": 2.0}}, {"height_ang": -3.47, "segregation_energy_eV": {"r2SCAN": 0.131}, "r2SCAN": {"without_the_guest": {"stacking": "cubic", "neighbours_ang": "4 C at 1.886", "bader_charge_e": 2.89}, "neighbours_ang": "4 C at 1.822", "move_off_the_site_ang": 0.0, "bader_charge_e": 2.5, "gap_on_a_mesh_that_misses_the_band_edges_eV": 1.88}}, {"height_ang": 4.09, "segregation_energy_eV": {"r2SCAN": 0.003, "HSE06": 0.0, "PBEsol": 0.004}, "r2SCAN": {"without_the_guest": {"stacking": "cubic", "neighbours_ang": "4 C at 1.886", "bader_charge_e": 2.89}, "neighbours_ang": "4 C at 1.823", "move_off_the_site_ang": 0.0, "bader_charge_e": 2.49, "gap_on_a_mesh_that_misses_the_band_edges_eV": 1.89}}, {"height_ang": 6.6, "segregation_energy_eV": {"r2SCAN": 0.0}, "r2SCAN": {"without_the_guest": {"stacking": "cubic", "neighbours_ang": "4 C at 1.886", "bader_charge_e": 2.89}, "neighbours_ang": "4 C at 1.823", "move_off_the_site_ang": 0.0, "bader_charge_e": 2.5, "gap_on_a_mesh_that_misses_the_band_edges_eV": 1.84}}, {"height_ang": -8.5, "role": "the reference", "stands_at_eV": 0.128, "r2SCAN": {"without_the_guest": {"stacking": "cubic", "neighbours_ang": "4 C at 1.886", "bader_charge_e": 2.89}, "neighbours_ang": "4 C at 1.823", "move_off_the_site_ang": 0.0, "bader_charge_e": 2.5, "gap_on_a_mesh_that_misses_the_band_edges_eV": 1.82}}], "clean_fault_r2SCAN": {"energy_mJ_per_m2": -2.4, "expansion_along_the_normal_ang": 0.007, "volume_for_each_site_ang3": 10.34}, "perfect_crystal_r2SCAN": {"space_group": "F-43m (216)", "unstrained_cell_to_which_the_indices_refer": {"a_ang": 4.356, "b_ang": 4.356, "c_ang": 4.356, "alpha": 90.0, "beta": 90.0, "gamma": 90.0}, "bulk_modulus_at_fixed_shape_and_sites_GPa": 227, "unstrained_gap_eV": 1.72}, "structures_r2SCAN": {"about": "The atoms are those nearest the guest, in Å from it, with z along the fault's normal.", "cell_ang": [[9.241, -5.336, 0.0], [0.0, 10.671, 0.0], [0.0, 0.0, 35.227]], "at_a_height_of_-0.95_ang": ["P 0.000 0.000 0.000", "C 1.488 0.859 -0.611", "C 0.000 -1.718 -0.611", "C -1.488 0.859 -0.611", "C 0.000 0.000 1.830", "Si 1.528 2.681 0.014", "Si 3.085 -0.017 0.014", "Si -1.558 -2.663 0.014", "Si 1.558 -2.663 0.014", "Si -3.085 -0.017 0.014", "Si -1.528 2.681 0.014", "Si 1.530 0.883 -2.536", "Si 0.000 -1.767 -2.536", "Si -1.530 0.883 -2.536", "Si 1.555 0.898 2.518", "Si 0.000 -1.796 2.518", "Si -1.555 0.898 2.518"], "at_the_reference": ["P 0.000 0.000 0.000", "C 0.000 0.000 1.821", "C 1.488 0.859 -0.608", "C 0.000 -1.718 -0.608", "C -1.488 0.859 -0.608", "Si 1.529 2.680 0.010", "Si 3.086 -0.016 0.010", "Si -1.557 -2.664 0.010", "Si 1.557 -2.664 0.010", "Si -3.086 -0.016 0.010", "Si -1.529 2.680 0.010", "Si 1.555 -0.898 2.511", "Si 0.000 1.796 2.511", "Si -1.555 -0.898 2.511", "Si 1.530 0.883 -2.534", "Si 0.000 -1.766 -2.534", "Si -1.530 0.883 -2.534"]}, "run_times": ["r²SCAN relaxation of the perfect crystal, in the DFT code (2 atoms): 8 s on 8 vCPUs (AMD EPYC).", "r²SCAN relaxation of a fault, with single points of it and of the perfect crystal, in the DFT code, 2 runs (28 to 56 atoms): 40 to 128 s each on 16 vCPUs (AMD EPYC).", "a search of a guest's sites and forms on the learned potential PET-MAD (336 atoms): 270 s on 16 vCPUs (AMD EPYC).", "r²SCAN runs of the wide cell without a guest, in the DFT code, 2 runs (336 atoms): 34 to 84 s each on 16 vCPUs (AMD EPYC, AMD EPYC 9755).", "r²SCAN relaxation and single point of a guest at one site, in the DFT code, 6 runs (336 atoms): 202 to 740 s each on 16 vCPUs (AMD EPYC, Intel Xeon).", "HSE06 single points on r²SCAN's structures, in the DFT code (336 atoms): 3,178 s on 32 vCPUs (AMD EPYC 9755).", "PBEsol search for the perfect crystal's volume, in the DFT code (2 atoms): 3 s on 8 vCPUs (AMD EPYC).", "PBEsol single points on r²SCAN's structures, in the DFT code, 4 runs (336 atoms): 103 to 277 s each on 16 vCPUs (AMD EPYC, AMD EPYC 9755, Intel Xeon)."]}